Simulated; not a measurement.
{"formula": "Ra2SrOsO6", "space_group": "I4/m", "property": "Bader charges", "method": {"name": "r²SCAN, with Bader's analysis of the density", "program": "our DFT code", "known_error": "In our tests on over 100 crystals, our DFT code's and VASP's mean charges of an element differed by 0.01 e in the median, and by about 0.3 e at most, in perchlorates, where our DFT code's match a calculation with all the electrons."}, "notes": ["A Bader charge is not an oxidation state: in a salt it's usually smaller, and in an alloy it also counts how the atoms share the space.", "Our own script averages the atoms' charges, and gives any maximum of the density on a bond between two like atoms of a non-metal or metalloid to those atoms.", "Electrons between the atoms, as in an electride, count as an atom's unless the density has a maximum there.", "The values leave out spin–orbit coupling.", "The remaining notes are on the crystal's structure and ground state.", "Nearly all the compounds of Ra from which the hull is built are copies of like elements' compounds, so a missing competing phase is likelier than usual.", "Without a U, r²SCAN can turn an insulating oxide or halide with moments into a metal.", "The magnetic orders were compared without spin–orbit coupling, which is strong on Os, and can change which is lowest.", "r²SCAN can give a metal moments that are too large, or that the real one lacks, and can choose the wrong order."], "caution": "The crystal's structure or ground state is in some doubt; see the notes after the results.", "structure": {"cell": {"a": 6.116, "c": 8.649}, "sites": [["Ra", "4d", 0, 0.5, 0.25], ["Sr", "2a", 0, 0, 0], ["Os", "2b", 0, 0, 0.5], ["O", "4e", 0, 0, 0.2778], ["O", "8h", 0.2754, 0.2801, 0]], "relaxed_in": "r²SCAN", "starting_structure": "a guess, made by putting other elements into another crystal's structure, with its cell estimated from like compounds, by learned potentials and a fit to DFT's volumes"}, "values": {"mean_charges_e": {"Ra": 1.63, "Sr": 1.57, "Os": 2.56, "O": -1.23}, "mean_basin_volumes_Å3": {"Ra": 26.8, "Sr": 15.0, "Os": 9.8, "O": 13.9}}, "ground_state": {"method": "r²SCAN", "program": "our DFT code", "energy_above_hull_meV_per_atom": 0, "magnetic_order": "antiferromagnetic"}, "notes_on_the_results": {"notes": ["The remaining notes are on the crystal's structure and ground state.", "The crystal's structure is within 0.1 Å of space group Fm-3m.", "In its magnetic order, a distortion strains the crystal by up to 0.2% and shifts atoms by up to 0.02 Å, which is averaged out in the structure that is given.", "Spin–orbit coupling takes the ground state's density of states at the Fermi level from 0.55 to 0.41 per eV per atom."]}, "run_times": {"this_property": ["Our DFT code, r²SCAN single point with Bader charges (20 atoms, 256 k-points, spin-polarised): 2.0 min on 16 vCPUs (Intel Xeon)."]}}